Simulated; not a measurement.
{"series": "Substitutional Mo at the ⟨100⟩ edge dislocation in bcc elements", "what_changes": "the host", "about": "These values are gathered from the members' own records, and the series may have further members that aren't given here. A pair of members is compared in the methods that have both. The methods disagree on it if two put it in opposite orders, each by more than any stated margin, and it's otherwise too close to tell if one is within that margin. Signs are counted likewise. A percentage is null where the mean size is within the margin. Agreement between methods doesn't show that they're right.", "quantities": [{"quantity": "the binding energy at the best place found, in eV (positive for attraction)", "methods_and_checks": ["Plane-wave PAW DFT, on periodic arrays of dislocations 1 to 4 nm apart. PBEsol relaxed the structures, or RPBE those of Fe, Co and Ni, and the other methods are single points. This kind of calculation narrowly missed its check against measurements. r²SCAN gave 9 of 13 bindings within a factor of 1.5 (median error 18%), while H in Al, N in Fe, O in Ta and Ag in Al were 36 to 70% too weak. Differences between like cases had 13 of 16 signs right, but a median error of 53%, where 50% was allowed. That covers only the hosts Al, Fe, Ni, Cu, Ag, Ta and W."], "members": [{"member": "Ta", "PBEsol": 0.2, "r²SCAN": 0.17, "RPBE": 0.21}, {"member": "W", "PBEsol": 0.2, "r²SCAN": 0.24, "RPBE": 0.21}], "agreement": {"margin": 0.03, "all methods": {"on_each_member's_sign": {"agree": 2, "disagree": 0}, "on_each_pair's_order": {"agree": 0, "disagree": 0, "too_close_to_tell": 1}}, "r²SCAN against PBEsol": {"on_each_member's_sign": {"agree": 2, "disagree": 0}, "on_each_pair's_order": {"agree": 0, "disagree": 0, "too_close_to_tell": 1}, "mean_difference": 0.005, "mean_absolute_difference_as_percent_of_the_mean_size": 17.5, "mean_absolute_difference_in_changes_between_members_as_percent_of_their_mean_size": null}, "RPBE against PBEsol": {"on_each_member's_sign": {"agree": 2, "disagree": 0}, "on_each_pair's_order": {"agree": 0, "disagree": 0, "too_close_to_tell": 1}, "mean_difference": 0.01, "mean_absolute_difference_as_percent_of_the_mean_size": 5.0, "mean_absolute_difference_in_changes_between_members_as_percent_of_their_mean_size": null}}}]}